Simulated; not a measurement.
{"formula": "Li2RaMg(PO4)2", "space_group": "P-3", "property": "effective masses", "method": {"name": "r²SCAN without spin–orbit coupling or phonons, as the bare bands' conductivity masses, averaged over each edge's carriers at 300 K", "program": "The DFT code and BoltzTraP2 26.3.1"}, "notes": ["A carrier's mass is the harmonic mean over directions.", "The distance to the next band is the least at one k-point, among the states within 0.1 eV of the edge.", "Spin–orbit coupling on its heavy atoms can change the masses markedly.", "The remaining notes are on the crystal's structure and ground state.", "Nearly all the compounds of Ra from which the hull is built are copies of like elements' compounds, so a missing competing phase is likelier than usual.", "The gap in r²SCAN is typically 20 to 30% too narrow, by our tests."], "caution": "Some of these results are doubtful; see the notes after them.", "values": {"electron_mass_mₑ": 0.47, "electron_masses_by_direction_mₑ": {"in the ab plane": 0.47, "along c": 0.49}, "electron_density_of_states_mass_mₑ": 0.47, "effective_density_of_conduction_states_at_300_K_per_cm3": 8e+18, "conduction_bottom_at": "Γ", "distance_to_the_next_conduction_band_eV": 1.8, "hole_mass_mₑ": 3.7, "hole_masses_by_direction_mₑ": {"in the ab plane": 3.5, "along c": 4.1}, "hole_density_of_states_mass_mₑ": 5.9, "effective_density_of_valence_states_at_300_K_per_cm3": 3.6e+20, "valence_top_at": "A", "distance_to_the_next_valence_band_eV": 0.0}, "structure": {"cell": {"a": 4.985, "c": 7.852}, "sites": [["Li", "2d", "1/3", "2/3", 0.3754], ["Ra", "1a", 0, 0, 0], ["Mg", "1b", 0, 0, 0.5], ["P", "2d", "1/3", "2/3", 0.7267], ["O", "2d", "1/3", "2/3", 0.9202], ["O", "6g", 0.0586, 0.361, 0.6578]], "relaxed_in": "r²SCAN", "starting_structure": "a guess, made by putting other elements into another crystal's structure, with its cell estimated from like compounds, by learned potentials and a fit to DFT's volumes"}, "ground_state": {"method": "r²SCAN", "program": "dft", "energy_above_hull_meV_per_atom": 0, "magnetic_order": "none"}, "notes_on_the_results": {"notes": ["Two bands meet at the valence top, to within 5 meV.", "The remaining notes are on the crystal's structure and ground state.", "The crystal's relaxation moved far from the starting structure."], "on_the_method": {"known_error": "We have no test on bands as narrow as its holes', whose masses depend strongly on the functional, and whose real carriers often hop as small polarons, while in our tests the electrons' masses of 12 semiconductors were 8% off HSE06's."}}, "run_times": {"this_property": ["r²SCAN single point with band energies (14 atoms, 75 k-points, bands at 68 k-points): 24 s on 4 vCPUs (Intel Xeon).", "r²SCAN single point with band energies, 4 runs (14 atoms, 75 k-points): from 10 s (bands at 184 k-points) to 13 s (bands at 320 k-points) on 16 vCPUs, summing to 45 s.", "BoltzTraP2, band interpolation and Boltzmann transport (14 atoms, 5 bands, 385 irreducible k-points): 5 s on 4 vCPUs (AMD EPYC).", "Together these used 14 vCPU-minutes."]}}